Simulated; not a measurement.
{"property": "how strain changes a point defect's energies", "host": "4H-SiC", "formula": "SiC", "defect": "P on a site of C paired with Sc on a site of Si", "symbol": "P_C–Sc_Si", "method": "Plane-wave PAW DFT, in a supercell of 400 sites with one k-point at Γ, Gaussian smearing of 0.01 eV and no symmetry, at 0 K and without vibrations, dispersion or spin–orbit coupling. Each charge starts from its own lowest site, structure and spin, which a search of many sites, rebonded shapes and random moves had found in r²SCAN and HSE06, without strain and with an older build. HSE06 relaxed the atoms to 0.005 eV/Å without strain, and to 0.01 at each strain of the series. DD-r²SCAN and r²SCAN each moved the atoms again, without strain. Each method has its own lattice and elastic constants, and its cutoff's middle is 390 eV in HSE06, 450 eV in DD-r²SCAN and 450 eV in r²SCAN. DD-r²SCAN is a dielectric-dependent global hybrid on r²SCAN, whose 15.1% of exact exchange is the inverse of r²SCAN's optical permittivity. G₀W₀ gives only the slope of the host's gap, on r²SCAN's orbitals and lattice and among 6×6×2 k-points. Each relaxed cell was searched for lower electronic states, with an open shell's net spin held. A strained one starts from the unstrained structure and magnetic order, so another form may come lower under strain. Dipoles come from the stress less the perfect supercell's, averaged over the defect's own symmetry. Charged formation energies have Kumagai and Oba's correction, with r²SCAN's static permittivity and its slope in the strain. Their dipoles take the band edge's own slope, in place of the program's estimated offset.", "known_error": "Against measurements, and as a share of their mean size, HSE06 missed the volumes of 12 dopants in Si, Ge, GaAs and diamond by 20% on average, the pressure shifts of 16 levels in Si, Ge, GaAs and InP by 19%, and the traceless dipoles of 6 defects in Si and diamond by 26%, with every clear sign right. Most of those levels' shifts are largely the band's own. No other host was checked, and so no oxide or nitride.", "definitions": "Strain and stress are positive in tension. The conventional cell's a lies along x and its b in the plane of x and y, and tensors are listed as xx, yy, zz, yz, xz and xy. The elastic dipole is minus the formation energy's slope in the strain, with the atoms' chemical potentials fixed. The relaxation volume is that energy's slope in the pressure, where 1 Å³ is 6.24 meV/GPa. It's the crystal's change of volume at a fixed number of sites. An atom's listed neighbours are only its nearest, and may leave out bonds that are over about a tenth longer. A charged defect's values depend on where its electrons go, and have the Fermi level tied to the valence band's top unless they name the conduction band. Where a strain splits either edge, dipoles and slopes take its mean, while the series takes the highest valence state and the lowest conduction one. Under biaxial strain the crystal is a film on the named plane with a free face, and under uniaxial stress a bar along the named direction with free sides, both by linear elasticity. Slopes are for the printed orientation under each equivalent plane or direction. The series takes at each sign the one that lowers the energy most, as if the defect could turn. Each charge is oriented and turned by itself, so the difference of two charges' printed slopes needn't be a level's. The values hold only for the printed form and its copies under the host's symmetry. Any form on an unlike site or along an unlike bond (basal instead of along c, or the reverse) wasn't strained, though it can lie close in energy and have slopes of the other sign.", "notes": [], "host_crystal": {"space_group": "P6_3mc", "a_b_c_Å": {"HSE06": [3.073, 3.073, 10.056], "DD-r²SCAN": [3.069, 3.069, 10.048], "r²SCAN": [3.078, 3.078, 10.077]}, "volume_per_atom_Å3": {"HSE06": 10.28, "DD-r²SCAN": 10.25, "r²SCAN": 10.33}, "bulk_modulus_GPa": {"HSE06": 233, "DD-r²SCAN": 235, "r²SCAN": 227}, "elastic_constants_in_HSE06_GPa": {"C11": 528, "C12": 115, "C13": 58, "C33": 577, "C44": 171, "C66": 207}, "band_gap_eV": {"HSE06": 3.15, "DD-r²SCAN": 3.51, "r²SCAN": 2.61}, "gap_under_pressure_meV_per_GPa": {"HSE06": 2.4, "DD-r²SCAN": 3.0, "r²SCAN": 2.2, "G₀W₀": 4.4}, "dipole_to_add_per_unit_charge_for_the_conduction_band_in_HSE06_eV": [-2.6, -2.6, 6.7, 0.0, 0.0, 0.0]}, "states": [{"charge": 1, "net_spin_μB": 1, "structure_in_HSE06": {"point_group_within_0.04_Å": "m", "in_words": "One Sc has 3 C at 2.07 to 2.12 Å, 1 C at 2.36 Å, 1 P at 2.43 Å and 3 Si at 2.68 to 2.70 Å, and lies 0.68 Å from a site of Si, which in the perfect crystal has 4 neighbours at a mean 1.88 Å. One P has 3 Si at 2.14 to 2.16 Å and 1 Sc at 2.43 Å, and lies on a site of C, which in the perfect crystal has 4 neighbours at a mean 1.88 Å. The host's other largest moves are C by 0.43 Å. The largest moments, in μB, are 0.42 on C and 0.12 on Sc.", "nearest_atoms_Å": ["Sc 0.02 0.01 -1.21", "P -0.02 -0.01 1.21", "C -0.05 -2.06 -1.25", "C -1.81 0.99 -1.25", "C 1.86 1.07 -1.28", "Si -0.04 1.97 2.04", "Si 1.68 -1.02 2.04", "Si -1.75 -1.01 2.03", "C -0.02 -0.01 -3.58", "Si 1.61 0.93 -3.16", "Si -0.04 -1.92 -3.09", "Si -1.68 0.93 -3.09"]}, "Bader_charges_and_volumes_in_HSE06": "Sc +1.71 e and 8.8 Å³; P -1.98 e and 22.0 Å³; the perfect host's C -2.87 e and 16.3 Å³; the perfect host's Si +2.87 e and 4.3 Å³", "elastic_dipole_eV": {"HSE06": [34.9, 34.6, 15.5, -0.1, -0.3, 0.2], "DD-r²SCAN": [35.7, 35.4, 15.7, -0.1, -0.2, 0.3], "r²SCAN": [34.8, 34.6, 15.2, -0.2, -0.4, 0.2]}, "relaxation_volume_Å3": {"HSE06": 19.5, "DD-r²SCAN": 19.7, "r²SCAN": 19.9}, "relaxation_volume_with_the_Fermi_level_at_the_conduction_band_Å3": {"HSE06": 19.8, "DD-r²SCAN": 20.2, "r²SCAN": 20.2}, "slopes_of_the_formation_energy": {"meV_per_%_of_biaxial_strain": {"(0 0 1)": {"HSE06": -664, "DD-r²SCAN": -683, "r²SCAN": -668}}, "meV_per_%_of_strain_under_uniaxial_stress": {"[1 0 0], [1 1 0]": {"HSE06": -264, "DD-r²SCAN": -274, "r²SCAN": -268}, "[0 1 0]": {"HSE06": -259, "DD-r²SCAN": -269, "r²SCAN": -264}}}}, {"charge": 0, "net_spin_μB": 0, "structure_in_HSE06": {"point_group_within_0.1_Å": "3m", "in_words": "One Sc has 3 C at 2.08 Å, 1 C at 2.37 Å, 1 P at 2.43 Å and 3 Si at 2.68 Å, and lies 0.67 Å from a site of Si, which in the perfect crystal has 4 neighbours at a mean 1.88 Å. One P has 3 Si at 2.14 Å and 1 Sc at 2.43 Å, and lies on a site of C, which in the perfect crystal has 4 neighbours at a mean 1.88 Å. The host's other largest moves are C by 0.32 Å, C by 0.32 Å and C by 0.32 Å.", "nearest_atoms_Å": ["Sc 0.00 0.00 -1.21", "P 0.00 0.00 1.22", "C 0.00 -2.08 -1.26", "C 1.80 1.04 -1.26", "C -1.80 1.04 -1.26", "Si -1.72 -0.99 2.03", "Si 0.00 1.98 2.03", "Si 1.72 -0.99 2.03", "C 0.00 0.00 -3.58", "Si 0.00 -1.91 -3.09", "Si 1.65 0.95 -3.09", "Si -1.65 0.95 -3.09"]}, "Bader_charges_and_volumes_in_HSE06": "Sc +1.72 e and 8.6 Å³; P -1.99 e and 21.9 Å³", "elastic_dipole_eV": {"HSE06": [35.6, 35.6, 16.4, 0.0, 0.0, 0.0], "DD-r²SCAN": [36.5, 36.5, 16.7, 0.0, 0.0, 0.0], "r²SCAN": [35.5, 35.5, 16.0, 0.0, 0.0, 0.0]}, "relaxation_volume_Å3": {"HSE06": 20.1, "DD-r²SCAN": 20.3, "r²SCAN": 20.4}, "slopes_of_the_formation_energy": {"meV_per_%_of_biaxial_strain": {"(0 0 1)": {"HSE06": -679, "DD-r²SCAN": -699, "r²SCAN": -681}}, "meV_per_%_of_strain_under_uniaxial_stress": {"[1 0 0], [1 1 0], [0 1 0]": {"HSE06": -269, "DD-r²SCAN": -279, "r²SCAN": -272}}}}], "levels": [{"transition": "(+1/0)", "above_the_valence_band_eV": {"HSE06": 0.34, "DD-r²SCAN": 0.51, "r²SCAN": 0.11}, "growth_of_its_distance_from_the_valence_band_meV_per_GPa": {"HSE06": 4, "DD-r²SCAN": 4, "r²SCAN": 3}, "growth_of_its_distance_from_the_conduction_band_meV_per_GPa": {"HSE06": -1, "DD-r²SCAN": -1, "r²SCAN": -1}}], "agreement_of_the_methods": "Each of the defect's volumes and slopes has 3 methods. Of the 8 that aren't close to zero, they agree on every sign, and their range is a median 3% of the largest size.", "series_in_HSE06": {"hydrostatic_pressure": {"volume_change_%": [-1.5, 0.0, 1.5], "pressure_GPa": [3.6, 0.0, -3.38], "band_gap_eV": [3.154, 3.146, 3.137], "charge_+1": {"change_in_formation_energy_meV": [428, 0, -418], "the_same_at_the_conduction_band_meV": [436, 0, -427], "mean_distance_from_Sc_to_its_3_nearest_C_Å": [2.079, 2.09, 2.1], "mean_distance_from_P_to_its_3_nearest_Si_Å": [2.139, 2.148, 2.157]}, "charge_0": {"change_in_formation_energy_meV": [442, 0, -432], "mean_distance_from_Sc_to_its_3_nearest_C_Å": [2.068, 2.077, 2.087], "mean_distance_from_P_to_its_3_nearest_Si_Å": [2.133, 2.141, 2.15]}, "(+1/0)_above_the_valence_band_eV": [0.356, 0.342, 0.328]}, "biaxial_strain_on_(0 0 1)": {"strain_%": [-2.0, -1.0, 0.0, 1.0, 2.0], "stress_GPa": [-13.71, -6.58, 0.0, 6.06, 11.62], "volume_change_per_unit_strain": 1.8, "band_gap_eV": [2.986, 3.073, 3.146, 3.145, 3.042], "rise_of_the_valence_top_beyond_its_mean_slope_meV": [14, 3, 0, 62, 158], "charge_+1": {"change_in_formation_energy_meV": [1360, 672, 0, -596, -1149], "the_same_at_the_conduction_band_meV": [1200, 599, 0, -597, -1253], "mean_distance_from_Sc_to_its_3_nearest_C_Å": [2.052, 2.07, 2.09, 2.11, 2.13], "mean_distance_from_P_to_its_3_nearest_Si_Å": [2.121, 2.135, 2.148, 2.162, 2.176]}, "charge_0": {"change_in_formation_energy_meV": [1391, 688, 0, -670, -1323], "mean_distance_from_Sc_to_its_3_nearest_C_Å": [2.041, 2.059, 2.077, 2.097, 2.116], "mean_distance_from_P_to_its_3_nearest_Si_Å": [2.116, 2.128, 2.141, 2.155, 2.168]}, "(+1/0)_above_the_valence_band_eV": [0.373, 0.357, 0.342, 0.268, 0.168]}, "uniaxial_stress_along_[1 0 0]_unless_another_is_named": {"strain_%": [-1.0, 0.0, 1.0], "stress_GPa": [-5.12, 0.0, 4.87], "volume_change_per_unit_strain": 0.71, "band_gap_eV": [3.04, 3.146, 3.068], "rise_of_the_valence_top_beyond_its_mean_slope_meV": [55, 0, 50], "charge_+1": {"direction": ["[0 1 0]", null, "[1 0 0]"], "change_in_formation_energy_meV": [308, 0, -223], "the_same_at_the_conduction_band_meV": [202, 0, -301], "mean_distance_from_Sc_to_its_3_nearest_C_Å": [2.082, 2.09, 2.098], "mean_distance_from_P_to_its_3_nearest_Si_Å": [2.143, 2.148, 2.153]}, "charge_0": {"change_in_formation_energy_meV": [264, 0, -272], "mean_distance_from_Sc_to_its_3_nearest_C_Å": [2.07, 2.077, 2.085], "mean_distance_from_P_to_its_3_nearest_Si_Å": [2.136, 2.141, 2.147]}, "(+1/0)_above_the_valence_band_eV": [0.298, 0.342, 0.292]}}, "run_times": ["HSE06 relaxation and search for lower states of the perfect supercell, in the DFT code (400 atoms): 36 s on one H200.", "HSE06 relaxation and search for lower states, in the DFT code, 2 runs (400 atoms): 38 to 45 s each on one H100.", "HSE06 relaxations and searches for lower states under strain of the perfect supercell, in the DFT code, 4 runs (400 atoms): 63 to 113 s each on one H200.", "HSE06 relaxations and searches for lower states under strain, in the DFT code, 2 runs (400 atoms): 250 to 314 s each on one H100.", "DD-r²SCAN relaxation and search for lower states of the perfect supercell, in the DFT code (400 atoms): 45 s on one H100.", "DD-r²SCAN relaxation and search for lower states, in the DFT code, 2 runs (400 atoms): 49 to 50 s each on one H100.", "r²SCAN relaxation and search for lower states of the perfect supercell, in the DFT code (400 atoms): 122 s on 16 vCPUs (AMD EPYC).", "r²SCAN relaxation and search for lower states, in the DFT code, 2 runs (400 atoms): 232 to 306 s each on 16 vCPUs (AMD EPYC 9755)."]}